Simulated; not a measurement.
{"film": "amorphous InGaZnO₄", "defect": "two H in an oxygen vacancy", "series": "Pairs of H in oxygen vacancies in amorphous InGaZnO₄, from site to site", "method": "Plane-wave PAW DFT in our DFT code, at the one k-point (¼, ¼, ¼) and at the film's own fixed lattice. r²SCAN found the structures, with the middle of a smooth cutoff at 330 eV in the searches and then at 540 eV. HSE06, DD-PBE0 and HISS are single points at those structures, at 510 eV. DD-PBE0 has 1/ε∞ = 0.276 of exact exchange, by the film's calculated ε∞, and HISS is a double range-separated hybrid. An even number of electrons was relaxed without spin, and then tested for a lower magnetic state in r²SCAN, but in the hybrids only at saddles with a narrow gap. \"HSE06, relaxed\" is no single point, but has each structure converged again in HSE06. At each charge DFT relaxed starting structures about the site, and for a full shell that stayed there a learned potential proposed more. The lowest form at the site was taken, which needn't be the lowest in the cell. Where hops were searched, it then settled, step by step, into any lower minimum that it reaches with its electrons kept, either over less than 0.2 eV or, if that minimum is no hop away, by a way no higher than its lowest hop. Values are for the settled form unless they say otherwise. At charge 0 only forms with both H on metals were searched, and others may lie lower. At +2, which was searched less widely, the pair is H₂, or one H on metal with a hydroxyl near it. A hop moves an O or H by over 1.5 Å to another site, or changes what an H is bonded to. It keeps any trapped electrons at every minimum and saddle on its way, and in r²SCAN has a barrier back of at least 0.15 eV. Its barrier is r²SCAN's highest saddle over the start, with no zero-point energy or correction for images. Where it has several, those within 0.1 eV of that one were tested too, and some lower ones, as where its prefactor is large. Its rate adds the waiting time over any of them that lengthens the wait by a quarter or more in some method. An untested one may still be the slowest. A rate is along that one way, and counts no time in any minimum but the start. A hop's end may fall further. A single hop may be undone, so these aren't the activation energies of diffusion. Climbing-image nudged elastic bands (NEBs) ran towards the likeliest neighbouring minima. A saddle was sought at each hump, and any that converged was relaxed down both sides, until saddles, or NEBs with no hump, joined the two ends, or a few rounds had run. The lowest hops found are given, with each sort of end in turn. Rates are from harmonic transition-state theory with quantum modes and no thermal expansion, times Skodje and Truhlar's tunnelling factor for a parabolic barrier. A prefactor is one saddle's rate divided by exp(−barrier/kT), so it includes the zero-point energy, which the barrier leaves out. Every method's rate has r²SCAN's prefactor, in which any other mode within 15 cm⁻¹ of zero counts as 15. The modes are the whole cell's, at the lower cutoff. Structures and charges are r²SCAN's. In, Ga and Zn count as bonded to O within 2.65, 2.35 and 2.5 Å, and to H within 2.45, 2.2 and 2.25. A bond to O is broken or made if it passes that by 0.15 Å on both sides. Coordinates are in Å from the O, the vacant site, the H or the middle of two H.", "film's_making": "The film is modelled by 8 cubic, periodic and stoichiometric cells of 168 atoms, with no surface and no hydrogen of their own. A learned potential cooled each from a melt, at 10 K/ps from 1,900 to 700 K, at no pressure. r²SCAN relaxed the cells to zero pressure, though a cube keeps a shear stress of about 1 GPa, and aged them: it put a vacancy (neutral, and +2) or a proton at each O, or a hydride beside each metal atom, relaxed, undid that and relaxed again, and kept any form that was over 0.04 eV lower with no O–O or metal–metal bond. A wider search can still find lower ones. A sputtered or ALD film isn't made so, and its structure may differ.", "known_errors": "At 34 sites r²SCAN's search was repeated with twice the effort and another seed. Of their 50 lowest barriers, 37 stayed within 0.05 eV. The rest moved by a median of 24%, and three several-fold, mostly as the defect began in another form. At the full cutoff and with opposite finite differences, 12 hops' r²SCAN prefactors moved by 0.08 of a decade (root mean square; 20%), but the harmonic approximation itself wasn't tested. Converged again in cells eight times as large, in r²SCAN at the lower cutoff, 61 barriers moved by 0.10 eV (root mean square; 12% of their mean), and most where the defect rearranges the film widely. Nine more had saddles whose filled level lay over r²SCAN's conduction edge or within 0.3 eV of it, and at least four of those ionised. Even with their electrons kept at the defect, the nine fell by 25% on average (17% in HSE06 at those structures), and two by over 75%. At the same structures, 31 r²SCAN barriers differed in VASP by 0.05 eV (root mean square; 6%). Against the RPA at the same structures, 36 barriers of defects with H were on average 12% lower in r²SCAN, and 7 to 8% in HSE06 and DD-PBE0, while HISS's scattered by 12%. For 24 of bare vacancies, the root mean square difference was 5% in HSE06 and DD-PBE0, 10% in r²SCAN and 14% in HISS.", "lab_check": "We found no measured barrier or rate that is known to be this defect's, so these values are unchecked. Models of films' anneals and transistors' drift that were built on like calculations have missed their tests against measurements.", "cell": {"atoms": "In24 Ga24 Zn24 O96", "side_Å": 12.84, "film's_density_g/cm³": 5.84}, "site": "cell 5, site 92 (In3Ga), an O that was chosen at random, apart from its cell's others", "charges": [{"charge": "0", "start": {"vacant_O_site_in_the_perfect_film": {"its_metals_(and_how_many_O_each_has)": "Ga at 1.83 Å (4 O), In at 2.11 Å (6 O), In at 2.18 Å (6 O), In at 2.27 Å (6 O)", "Bader_charge_e": -1.32, "electron's_potential_energy_over_the_mean_at_O_eV": -0.35}, "hydrogen_is": "two H on metals", "hydrogen": [{"nearest_O_Å": 2.482, "its_metals": "Ga at 1.67 Å (3 O), Zn at 1.69 Å (3 O)", "other_H_Å": 2.269, "Bader_charge_e": -0.47}, {"nearest_O_Å": 2.444, "its_metals": "Ga at 1.77 Å (3 O), In at 2.06 Å (5 O), In at 2.07 Å (5 O)", "other_H_Å": 2.269, "Bader_charge_e": -0.52}]}, "search": "31 relaxations at neighbouring places, 17 NEBs and 28 saddles", "ionising": "It can give electrons to the conduction band, as it becomes one H on metal and a hydroxyl. In r²SCAN the lowest such way found has its top 1.01 eV over the start. That is only an upper bound, and has no rate, since the band lies well over its true edge at this k-point.", "hops": [{"hop": "H moves among the metals", "saddles_on_the_way": 1, "H_moves_Å": [3.99, 0.35], "film's_change": {"furthest_move": "Zn by 1.16 Å", "move_over_0.5_Å": "2 Zn and 2 O", "bonds_broken": "2 In–O and 2 Zn–O", "bonds_made": "2 Zn–O"}, "saddle": {"its_unstable_mode_moves_most": "H", "hydrogen": [{"nearest_O_Å": 2.394, "its_metals": "Zn at 1.70 Å (4 O), In at 2.38 Å (6 O)", "other_H_Å": 2.947, "Bader_charge_e": -0.48}, {"nearest_O_Å": 2.651, "its_metals": "Ga at 1.62 Å (3 O), In at 2.03 Å (5 O)", "other_H_Å": 2.947, "Bader_charge_e": -0.49}], "atoms_within_3.5_Å_of_the_moving_H_xyz": "H 0.00 0.00 0.00; Zn 0.59 -0.42 -1.54; Ga -2.20 -0.11 -0.80; In 1.77 -0.84 1.36; O -1.08 0.97 -1.91; O 1.58 -1.83 -0.45; O 0.87 0.77 2.39; H -2.85 0.53 0.53; O -1.08 2.64 0.80; O -2.22 -1.93 -0.41; Ga -0.81 2.69 -1.10; Ga 0.48 2.45 1.84; O 0.10 -1.89 2.47; O -0.07 -1.85 -2.75; Zn -1.58 -2.49 1.52; O 2.38 -0.11 -2.41; Zn -0.35 -0.29 3.46", "imaginary_wavenumber_cm⁻¹": 293}, "end": {"hydrogen_is": "two H on metals", "hydrogen": [{"nearest_O_Å": 2.659, "its_metals": "In at 1.92 Å (4 O), In at 1.97 Å (5 O)", "other_H_Å": 5.627, "Bader_charge_e": -0.46}, {"nearest_O_Å": 2.622, "its_metals": "Ga at 1.61 Å (3 O), In at 2.06 Å (5 O), In at 2.43 Å (5 O)", "other_H_Å": 5.627, "Bader_charge_e": -0.49}]}, "end_over_the_start_eV": {"r²SCAN": -0.22, "HSE06": -0.2, "DD-PBE0": -0.2, "HISS": -0.19, "HSE06, relaxed": -0.2}, "barrier_eV": {"r²SCAN": 0.82, "HSE06": 0.9, "DD-PBE0": 0.93, "HISS": 1.12, "HSE06, relaxed": 0.89}, "barrier's_range_across_methods": {"eV": 0.3, "percent_of_their_mean": 32}, "repeats": [{"method": "Exact exchange with RPA correlation in our DFT code, on r²SCAN's orbitals, with a screening cutoff of 200 eV and at the same k-point and structures. The program warns of so coarse a mesh, but in one InGaZnO₄ cell a 2×2×2 one moved a level and two barriers by under 0.01 eV (about 1% of a barrier).", "barrier_eV": 0.85}], "zero-point_change_eV": -0.08, "rates": {"100 °C": {"prefactor_THz": 120.0, "log10_of_the_rate_per_second": {"r²SCAN": 3.0, "HSE06": 1.9, "DD-PBE0": 1.5, "HISS": -1.1, "HSE06, relaxed": 2.0}, "range_in_decades": 4.1, "H's_rate_over_D's": 1.6}, "250 °C": {"prefactor_THz": 75.0, "log10_of_the_rate_per_second": {"r²SCAN": 6.0, "HSE06": 5.2, "DD-PBE0": 4.9, "HISS": 3.1, "HSE06, relaxed": 5.3}, "range_in_decades": 2.9, "H's_rate_over_D's": 1.4}, "400 °C": {"prefactor_THz": 61.0, "log10_of_the_rate_per_second": {"r²SCAN": 7.6, "HSE06": 7.1, "DD-PBE0": 6.8, "HISS": 5.4, "HSE06, relaxed": 7.1}, "range_in_decades": 2.3, "H's_rate_over_D's": 1.3}}}, {"hop": "from two H on metals to H₂", "saddles_on_the_way": 1, "H_moves_Å": [0.61, 2.36], "film's_change": {"furthest_move": "Zn by 1.15 Å", "move_over_0.5_Å": "1 Zn", "bonds_made": "1 Zn–O"}, "saddle": {"its_unstable_mode_moves_most": "H", "hydrogen": [{"nearest_O_Å": 2.48, "its_metals": "Zn at 1.81 Å (4 O), Zn at 1.87 Å (4 O)", "other_H_Å": 1.141, "Bader_charge_e": -0.34}, {"nearest_O_Å": 2.494, "its_metals": "Ga at 1.74 Å (3 O), In at 2.39 Å (5 O)", "other_H_Å": 1.141, "Bader_charge_e": -0.25}], "atoms_within_3.5_Å_of_the_moving_H_xyz": "H 0.00 0.00 0.00; H 0.63 -0.79 0.53; Ga 0.04 0.01 -1.74; In -0.66 2.20 0.64; O 0.14 -1.85 -1.67; O 0.27 1.04 2.28; Zn 1.76 -0.24 1.92; O -1.51 -1.40 1.69; In -2.66 -0.33 0.23; Zn 1.15 -2.50 0.25; O 1.60 0.92 -2.29; Ga -0.75 -0.42 3.03; O 1.27 2.94 -0.16; O -2.50 1.49 1.51; O 3.08 0.85 0.93; O -1.01 0.78 -3.11", "imaginary_wavenumber_cm⁻¹": 1051}, "end": {"hydrogen_is": "H₂", "hydrogen": [{"nearest_O_Å": 2.159, "other_H_Å": 0.746, "Bader_charge_e": 0.05}, {"nearest_O_Å": 2.419, "its_metals": "Ga at 2.20 Å (3 O)", "other_H_Å": 0.746, "Bader_charge_e": -0.08}], "trapped_electrons": {"of_the_highest_filled_level": "Ga with 3 O has 20% (and gains 0.74 e), In with 5 O has 8% (and gains 0.28 e), In with 5 O has 7% (and gains 0.24 e)", "closest_of_those_metals": "Ga–In at 2.95 Å, against 3.37 in the perfect film"}}, "end_over_the_start_eV": {"r²SCAN": 0.05, "HSE06": 0.0, "DD-PBE0": 0.02, "HISS": 0.16, "HSE06, relaxed": 0.0}, "barrier_eV": {"r²SCAN": 1.32, "HSE06": 1.33, "DD-PBE0": 1.37, "HISS": 1.54, "HSE06, relaxed": 1.33}, "barrier's_range_across_methods": {"eV": 0.22, "percent_of_their_mean": 16}, "zero-point_change_eV": -0.08, "rates": {"100 °C": {"prefactor_THz": 540.0, "log10_of_the_rate_per_second": {"r²SCAN": -3.1, "HSE06": -3.2, "DD-PBE0": -3.8, "HISS": -6.0, "HSE06, relaxed": -3.3}, "range_in_decades": 3.0, "H's_rate_over_D's": 3.3}, "250 °C": {"prefactor_THz": 220.0, "log10_of_the_rate_per_second": {"r²SCAN": 1.6, "HSE06": 1.5, "DD-PBE0": 1.1, "HISS": -0.5, "HSE06, relaxed": 1.5}, "range_in_decades": 2.1, "H's_rate_over_D's": 2.2}, "400 °C": {"prefactor_THz": 150.0, "log10_of_the_rate_per_second": {"r²SCAN": 4.3, "HSE06": 4.2, "DD-PBE0": 3.9, "HISS": 2.7, "HSE06, relaxed": 4.2}, "range_in_decades": 1.6, "H's_rate_over_D's": 1.8}}}, {"hop": "from two H on metals to one H on metal and a hydroxyl", "saddles_on_the_way": 1, "H_moves_Å": [0.5, 2.49], "film's_change": {"furthest_move": "Ga by 0.73 Å", "move_over_0.5_Å": "1 Ga and 1 Zn", "bonds_broken": "1 Ga–O"}, "saddle": {"its_unstable_mode_moves_most": "H", "hydrogen": [{"nearest_O_Å": 2.428, "its_metals": "Ga at 1.55 Å (2 O), Zn at 1.94 Å (3 O)", "other_H_Å": 3.067, "Bader_charge_e": -0.44}, {"nearest_O_Å": 1.408, "next_O_Å": 2.54, "between_those_O_Å": 2.88, "nearest_O's_metals": "Ga at 1.84 Å (4 O), In at 2.03 Å (5 O)", "its_metals": "Ga at 1.68 Å (2 O), In at 2.33 Å (5 O)", "other_H_Å": 3.067, "Bader_charge_e": -0.09}], "atoms_within_3.5_Å_of_the_moving_H_xyz": "H 0.00 0.00 0.00; O -0.30 0.24 -1.35; Ga 1.35 -0.75 0.67; In -1.83 1.33 -0.56; O 2.46 0.24 -0.57; In -1.55 -1.06 1.97; O 1.07 -2.60 0.42; In 0.25 1.58 2.50; O -1.16 2.53 1.13; Ga 0.56 0.50 -2.96; O -2.85 0.44 1.04; H 2.28 -0.76 1.91; O -2.12 -2.22 0.24; Ga 2.48 2.10 -0.24; O 1.05 3.13 -0.81; O 2.18 2.16 1.66", "imaginary_wavenumber_cm⁻¹": 1216}, "end": {"hydrogen_is": "one H on metal and a hydroxyl", "hydrogen": [{"nearest_O_Å": 2.374, "its_metals": "Ga at 1.58 Å (2 O), Zn at 1.82 Å (3 O)", "other_H_Å": 3.556, "Bader_charge_e": -0.46}, {"nearest_O_Å": 1.001, "next_O_Å": 1.61, "between_those_O_Å": 2.6, "nearest_O's_metals": "Ga at 1.87 Å (4 O), In at 2.10 Å (5 O)", "other_H_Å": 3.556, "Bader_charge_e": 0.62}], "trapped_electrons": {"of_the_highest_filled_level": "Ga with 2 O has 19% (and gains 0.96 e), In with 5 O has 8% (and gains 0.29 e)", "closest_of_those_metals": "Ga–In at 2.89 Å, against 3.72 in the perfect film"}}, "end_over_the_start_eV": {"r²SCAN": 0.44, "HSE06": 0.31, "DD-PBE0": 0.32, "HISS": 0.41, "HSE06, relaxed": 0.31}, "barrier_eV": {"r²SCAN": 1.6, "HSE06": 1.63, "DD-PBE0": 1.66, "HISS": 1.8, "HSE06, relaxed": 1.61}, "barrier's_range_across_methods": {"eV": 0.2, "percent_of_their_mean": 12}, "zero-point_change_eV": -0.06, "rates": {"100 °C": {"prefactor_THz": 1500.0, "log10_of_the_rate_per_second": {"r²SCAN": -6.5, "HSE06": -6.8, "DD-PBE0": -7.2, "HISS": -9.2, "HSE06, relaxed": -6.6}, "range_in_decades": 2.7, "H's_rate_over_D's": 3.0}, "250 °C": {"prefactor_THz": 650.0, "log10_of_the_rate_per_second": {"r²SCAN": -0.6, "HSE06": -0.8, "DD-PBE0": -1.2, "HISS": -2.6, "HSE06, relaxed": -0.7}, "range_in_decades": 1.9, "H's_rate_over_D's": 1.9}, "400 °C": {"prefactor_THz": 490.0, "log10_of_the_rate_per_second": {"r²SCAN": 2.7, "HSE06": 2.5, "DD-PBE0": 2.3, "HISS": 1.2, "HSE06, relaxed": 2.6}, "range_in_decades": 1.5, "H's_rate_over_D's": 1.6}}}]}], "note_on_the_runs": "A run of rough relaxations has up to four, with the time of all and the steps of the longest.", "run_times": ["rough r²SCAN relaxations of a search, in our DFT code, 8 runs (169 atoms): 325 to 730 s each on 8 vCPUs (AMD EPYC).", "rough r²SCAN bands, with their saddles and descents, in our DFT code, 17 runs (169 atoms): 211 to 3,285 s each on 8 vCPUs (AMD EPYC).", "r²SCAN saddle search and single point, in our DFT code, 4 runs (169 atoms): 262 to 289 s each on 8 vCPUs (AMD EPYC).", "single points in HSE06, DD-PBE0, HISS, with the search for lower states, in our DFT code (169 atoms): 41 s on one H100.", "HSE06 saddle search and single point, in our DFT code, 2 runs (169 atoms): 34 to 41 s each on one H200.", "r²SCAN relaxation and single point, in our DFT code, 3 runs (169 atoms): 193 to 216 s each on 8 vCPUs (AMD EPYC).", "single points in HSE06, DD-PBE0, HISS, with the search for lower states, in our DFT code, 5 runs (169 atoms): 39 to 50 s each on one H200.", "HSE06 relaxation and single point, in our DFT code (169 atoms): 23 s on one H100.", "the whole cell's rough r²SCAN force constants, by finite differences, in our DFT code, 2 runs (169 atoms): 186 to 208 s each on one H100.", "the whole cell's rough r²SCAN force constants, by finite differences, in our DFT code, 2 runs (169 atoms): 167 s each on one H200.", "HSE06 saddle search and single point, in our DFT code (169 atoms): 32 s on one H100.", "HSE06 relaxation and single point, in our DFT code, 2 runs (169 atoms): 26 to 28 s each on one H200.", "single point with r²SCAN, then the RPA, in our DFT code, 2 runs (169 atoms): 84 to 91 s each on one H200."]}